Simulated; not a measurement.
{"formula": "GdBiO4", "space_group": "C2/c", "property": "surface energy and band edges", "of": {"face": "(1 1 0)", "terminations": ["O, with O at 0.45 Å beneath it as cut", "Bi, with O at 0.56 Å beneath it as cut"]}, "method": {"name": "r²SCAN on a slab", "program": "dft"}, "notes": ["The cut breaks 15.2 Bi–O (2.03 to 2.34 Å) and 6.1 Gd–O (2.32 to 2.36 Å) bonds per nm², for the two new faces together.", "The slab's two sides differ, so its energy and stress are their means, and any pair of numbers is in the order of the terminations.", "The slab is bare and stoichiometric. A learned potential (PET-OMat, with Tb for Gd) chose its cut.", "The values leave out spin–orbit coupling.", "The remaining notes are on the crystal's structure and ground state.", "The gap in r²SCAN is typically 20 to 30% too narrow, by our tests.", "r²SCAN can choose the wrong magnetic order, or give one to a crystal that really has none."], "caution": "Some of these results are doubtful; see the notes after them.", "structure": {"cell": {"a": 7.266, "b": 11.217, "c": 5.268, "beta": 130.63}, "sites": [["Gd", "4e", 0, 0.1359, 0.25], ["Bi", "4e", 0, 0.6015, 0.25], ["O", "8f", 0.1711, 0.2831, 0.6674], ["O", "8f", 0.2429, 0.4719, 0.2311]], "relaxed_in": "r²SCAN", "starting_structure": "a guess, made by putting other elements into another crystal's structure, and relaxing or resizing it with learned potentials", "slab": {"atoms": 60, "thickness_A": 24.7, "surface_cell": {"a": 5.27, "b": 6.68, "gamma": 69.3}}}, "values": {"mean_surface_energy_J_per_m2": null, "ionisation_energy_eV": null, "electron_affinity_eV": null}, "ground_state": {"method": "r²SCAN", "program": "dft", "energy_above_hull_meV_per_atom": 6, "magnetic_order": "antiferromagnetic"}, "notes_on_the_results": {"notes": ["As cut, the slab has an electric field inside, from a polar cut or from charge that passes between its sides, and it wasn't relaxed. Another termination of this face needn't have one. Such a field tilts a slab's levels, and makes its energy depend on its thickness. So its figures are unreliable, and none is given as a value.", "The remaining notes are on the crystal's structure and ground state.", "The crystal lies 6 meV per atom above another structure of this formula, one built by analogy with a form of PrBiO₄, in space group P2_1/c."], "on_the_method": {"known_error": "None applies, since it gives no value."}}, "run_times": {"this_property": ["The learned potential PET-OMat, first guess at the structure, which DFT may not use (12 atoms): 8 s on 4 vCPUs (AMD EPYC).", "The learned potential PET-OMat, screening and relaxations of candidate slabs, 3 runs (at most 96 atoms): from 40 s (1 face) to 7.9 min (13 faces) on 16 vCPUs, summing to 10 min.", "r²SCAN relaxation in a fixed cell, 6 runs (spin-polarised, cell with vacuum): from 29 s (24 atoms, 12 k-points, 7 steps) to 2.8 min (72 atoms, 9 k-points, 9 steps) on 16 vCPUs (AMD EPYC), summing to 10 min.", "r²SCAN single point, 13 runs (spin-polarised): from 18 s (12 atoms, 210 k-points) to 9.1 min (60 atoms, 99 k-points, cell with vacuum) on 16 vCPUs (AMD EPYC), summing to 23 min.", "r²SCAN single point, 4 runs (spin-polarised): from 24 s (12 atoms, 60 k-points) to 46 s (24 atoms, 9 k-points, cell with vacuum) on 4 vCPUs (AMD EPYC), summing to 2.1 min.", "r²SCAN single point with band energies, 3 runs (spin-polarised, cell with vacuum): from 86 s (36 atoms, 16 k-points, bands at 38 k-points) to 5.3 min (72 atoms, 20 k-points, bands at 20 k-points) on 16 vCPUs (AMD EPYC), summing to 10 min.", "r²SCAN single point with band energies (12 atoms, 45 k-points, bands at 1 k-point, spin-polarised): 16 s on 4 vCPUs (AMD EPYC).", "HSE06 single point with band energies (12 atoms, 45 k-points, bands at 2 k-points, spin-polarised): 32 s on 16 vCPUs (AMD EPYC).", "HSE06 single point, 3 runs (spin-polarised, cell with vacuum): from 65 s (24 atoms, 9 k-points) to 4.5 min (48 atoms, 9 k-points) on 16 vCPUs (AMD EPYC), summing to 8.5 min.", "Together these used 17 vCPU-hours.", "These runs were for 4 cuts of its faces together."]}}